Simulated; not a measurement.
{"material": "P4/mmm SrNb₄O₆(001) on C2/c Li₃TaO₄(001)", "family": "metals on semiconductors and insulators", "design": {"substrate": "Li3TaO4", "film": "SrNb4O6", "fit": 1}, "method": "One abrupt interface between two stoichiometric slabs in vacuum, at 0 K, with the film strained to the substrate. Indices are on the axes of each space group's standard setting. Each crystal was relaxed beforehand in r²SCAN+rVV10 in VASP. The learned potential PET-MAD ranked its faces and endings, and with D3 chose the arrangement, and but for magnetic metals and some other magnets set the film's thinning and inner displacements and each slab's far face, which DFT holds as they are. r²SCAN+rVV10 in our DFT code (PAW, 480 eV, dipole correction) relaxed up to 6 Å on each side of the interface, and the same atoms of each slab alone, for up to three pairs of endings. The values are those of the pair with the highest work of separation less the cost of its two cuts, which is the potential's less what the bare slabs gain in DFT. Band edges are those of the unstrained bulk crystals in HSE06, plus any spin–orbit shift from r²SCAN in VASP, lined up by the atoms' potentials in each slab's middle, and followed to the interface along any field there.", "check_against_measurements": {"summary": "The barriers were compared with published measurements on 249 pairs, whatever face was measured and with a pair's two barriers related by its measured gap, and were 0.45 eV off for electrons and 0.53 for holes (root mean square), with the largest misses on wide gaps. Their differences between two substrates under one metal beat predicting none, though for electrons only narrowly without the gaps of over 5 eV, but those between two metals on one substrate didn't: they were 0.44 eV off against 0.38, though 70% of those measured at 0.2 eV or more had the right sign. The works were compared with those of 62 pairs, mostly from liquid drops on ceramics or glass and then raised by 28% (the median by which the solid metals' calculated surface energies exceed their liquids' measured surface tensions), and were 0.76 J/m² too high on average, most of all on nitrides, SiC and diamond, and their differences were worse than predicting none (1.04 against 0.54 J/m²). The dipole is unchecked. Where two metals' barriers were calculated to differ by 0.65 eV or more, the measured difference was typically a third of that, so a ranking of metals is the calculation's, and may not hold in real contacts. The 25 electron barriers that were calculated at 0.6 eV or less, with 1.5 eV or more for holes, were 0.5 eV too low on average. About a fifth of the library was added after this comparison: most of its magnets, ordered alloys and semimetals, every crystal of over 24 atoms, and those with Pr, Nd or a noble gas. Eleven electron barriers with those metals, seven of them Cr's, were then 0.77 eV off, or 0.43 without Cr on BN, which was 2.2 eV too low. Three more were stopped unfinished.", "properties": {"electron barrier": {"bar": "missed, with an error in a change of substrate of 0.63 eV, against a bar of 0.40 and 1.31 for predicting no change", "least_change_taken_as_resolved": "0.65 eV"}, "hole barrier": {"bar": "missed, with an error in a change of substrate of 0.80 eV, against a bar of 0.40 and 1.71 for predicting no change", "least_change_taken_as_resolved": "0.8 eV"}}, "failed": {"a barrier's change between two metals on one substrate": "an error of 0.44 eV, against a bar of 0.40 and 0.38 for predicting no change", "work of separation": "an error in a change of 1.04 J/m², against a bar of 0.45 and 0.54 for predicting no change"}}, "known_limit": "Against measurements of liquid metals on crystals with a gap, this method's works of separation did worse than predicting no change. They are those of ideal, clean faces, and can be many times the measured ones, above all on diamond, SiC and nitrides.", "warnings": ["Only those faces of Li₃TaO₄ that have small cells were tried, so it may have one of lower energy.", "Nothing tests how far the two crystals would react in time, or whether this interface could be grown. Other faces, endings or oxygen contents can give very different values."], "substrate": {"formula": "Li3TaO4", "space_group": "C2/c", "lattice_lengths_A": [8.431, 8.459, 9.246], "face": "(001)", "cells_in_the_ending": 1, "outer_planes_before_relaxing": "Li₃TaO₄, Li₃TaO₄ at 2.1 Å", "on_the_relaxed_bare_face": "each element's outermost atom lies at a depth of 0.0 Å for O, 0.2 Å for Li and 0.5 Å for Ta", "hse06_gap_eV": 6.16, "r2scan_rvv10_gap_without_spin_orbit_coupling_eV": 5.12, "spin_orbit_coupling_included": true, "bare_ionisation_energy_eV": 7.66, "bare_electron_affinity_eV": 1.5}, "film": {"formula": "SrNb4O6", "space_group": "P4/mmm", "lattice_lengths_A": [4.162, 4.162, 16.19], "face": "(001)", "cells_in_the_ending": 1, "outer_planes_before_relaxing": "NbO₂, Nb₂O at 2.2 Å", "on_the_relaxed_bare_face": "each element's outermost atom lies at a depth of 0.0 Å for O, 0.1 Å for Nb and 10.1 Å for Sr", "note": "The lattice lengths are the unstrained crystal's, and the bare levels the strained film's.", "bare_work_function_eV": 3.16}, "fit": "2 cells of SrNb₄O₆(001) on 1 of Li₃TaO₄(001), with [1-10] along [1-10], in 35.7 Å² and 124 atoms; the film is strained by +1.6% and +1.3% in the plane and −0.6% along its normal", "values": {"electron_barrier_eV": 2.18, "hole_barrier_eV": 3.98, "work_of_separation_J_per_m2": 1.99, "shortest_distance_across_A": 2.09, "interface_dipole_eV": -0.52}, "standard_errors": {"electron_barrier_eV": 0.02, "hole_barrier_eV": 0.02, "interface_dipole_eV": 0.03}, "definitions": {"electron_barrier_eV": "The substrate's conduction edge less the Fermi level.", "hole_barrier_eV": "The Fermi level less the substrate's valence edge.", "work_of_separation_J_per_m2": "The energy to part the interface into two relaxed slabs, with the film still strained.", "shortest_distance_across_A": "The shortest distance between an atom of the substrate and one of the film.", "interface_dipole_eV": "How far joining raises the film's levels against the substrate's, from where a common vacuum level puts them.", "standard_errors": "Rough allowances for tied endings, a field in a slab, charge in r²SCAN's bands or a semimetal's gap on the k-mesh. They aren't statistical, and leave out the method's own error."}, "search": ["the learned potential PET-MAD, with D3's dispersion, relaxed 32 placings of 4 pairs of endings, and has a work of separation of 2.11 J/m² for this one", "Li₃TaO₄ ends, before relaxing and in one cell of its face, in Li₃TaO₄, Li₃TaO₄ at 2.1 Å", "SrNb₄O₆ ends, before relaxing and in one cell of its face, in NbO₂, Nb₂O at 2.2 Å"], "other_endings": ["in the same DFT with Li₃TaO₄ ending in Li₃TaO₄, Li₃TaO₄ at 2.2 Å, which ranks 0.00 J/m² behind: electron barrier 2.13 eV, hole barrier 4.02 eV, dipole −0.58 eV and work of separation 1.99 J/m², with a bare ionisation energy of 7.76 eV for Li₃TaO₄ and O–Li nearest across (its joined cell's furthest atom, of Li, moved 0.14 Å)", "in the same DFT with Li₃TaO₄ ending in Li₃TaO₄, Li₃TaO₄ at 2.2 Å and SrNb₄O₆ ending in SrO, NbO₂ at 2.0 Å, which ranks 0.44 J/m² behind: electron barrier 0.98 eV, hole barrier 5.18 eV, dipole −1.40 eV and work of separation 1.54 J/m², with a bare ionisation energy of 7.76 eV for Li₃TaO₄, a bare work function of 1.18 eV for SrNb₄O₆ and O–Li nearest across (its joined cell's furthest atom, of Li, moved 0.61 Å)", "another pair of endings ties with the first, in this ranking or in the potential's alone, so its values could have come first"], "bonding": "shortest distance across 2.09 Å (O–Li, the film's atom first); contacts within 1.17 times their covalent radii and 0.7 Å of both atoms' shortest: O–Li 8.4 per nm² at 2.09–2.18 Å, O–Ta 2.8 per nm² at 2.13 Å, Nb–O 5.6 per nm² at 2.16 Å", "structure": {"cell_A": [[5.971, 0.0, 0.0], [-0.02, 5.971, 0.0], [0.0, 0.0, 50.4]], "symbols": "O Li O Ta Li O O Li Li O O Li Ta O Li O O Li O Ta Li O O Li Li O O Li Ta O Li O O Li O Ta Li O O Li Li O O Li Ta O Li O O Li O Ta Li O O Li Li O O Li Ta O Li O O Li O Ta Li O O Li Li O O Li Ta O Li O Sr O Nb O O O Sr O O Nb Nb Nb O Nb O O O Nb Nb Nb O O Sr O Nb O O O Sr O O Nb Nb Nb O Nb O O O Nb Nb Nb O O", "substrate_atoms": 80, "positions_from_the_learned_potential_A": [[0.97, 1.98, 7.62], [5.23, 0.83, 7.75], [3.63, 5.46, 7.55], [2.15, 0.55, 8.04], [5.08, 4.14, 7.85], [0.8, 5.2, 7.98], [3.64, 2.21, 8.06], [2.08, 3.59, 7.84], [0.75, 2.28, 9.87], [2.33, 0.77, 9.92], [5.16, 3.73, 9.92], [0.45, 5.23, 10.0], [3.95, 2.31, 9.96], [5.18, 0.87, 10.04], [3.83, 5.28, 10.17], [2.32, 3.64, 10.09], [3.62, 2.33, 11.95], [2.15, 0.76, 11.99], [0.79, 5.15, 12.0], [2.03, 3.72, 12.05], [5.47, 0.77, 12.05], [0.8, 2.31, 12.12], [3.64, 5.14, 12.15], [5.2, 3.74, 12.16], [3.72, 2.26, 14.01], [2.32, 3.82, 14.02], [5.16, 0.69, 14.06], [0.75, 1.99, 14.11], [3.72, 5.43, 14.11], [2.31, 0.7, 14.16], [0.73, 5.32, 14.19], [5.14, 3.84, 14.2], [3.8, 5.13, 16.07], [2.24, 3.65, 16.08], [0.67, 2.3, 16.12], [5.22, 3.53, 16.16], [2.23, 1.01, 16.17], [3.79, 2.3, 16.22], [0.64, 5.15, 16.26], [5.23, 0.73, 16.27], [3.73, 5.22, 18.13], [5.3, 3.83, 18.13], [2.18, 0.68, 18.17], [3.47, 2.25, 18.22], [0.94, 5.23, 18.23], [2.18, 3.81, 18.28], [0.83, 2.24, 18.31], [5.33, 0.67, 18.32], [0.63, 5.31, 20.19], [5.13, 3.74, 20.2], [3.78, 2.17, 20.23], [5.02, 0.75, 20.28], [2.48, 3.73, 20.29], [3.77, 5.29, 20.34], [0.66, 2.15, 20.38], [2.22, 0.76, 20.38], [0.72, 5.24, 22.22], [5.32, 0.83, 22.25], [2.17, 3.67, 22.3], [3.72, 4.99, 22.33], [0.74, 2.44, 22.33], [5.29, 3.68, 22.4], [3.72, 2.33, 22.38], [2.16, 0.86, 22.44], [0.82, 2.14, 24.31], [5.21, 0.65, 24.25], [3.63, 5.3, 24.35], [2.2, 0.55, 24.41], [5.2, 3.99, 24.38], [0.78, 5.27, 24.47], [3.67, 2.18, 24.5], [2.21, 3.74, 24.4], [0.78, 2.27, 26.44], [2.32, 0.87, 26.33], [5.15, 3.67, 26.35], [0.52, 5.12, 26.48], [3.85, 2.35, 26.41], [5.12, 0.84, 26.66], [3.73, 5.25, 26.53], [2.34, 3.63, 26.62], [5.42, 3.81, 42.49], [5.06, 0.69, 42.85], [5.31, 0.78, 40.94], [0.79, 2.22, 40.93], [3.81, 2.31, 40.94], [5.17, 0.74, 39.01], [5.26, 3.76, 38.76], [0.73, 2.25, 37.09], [3.72, 2.25, 37.09], [5.22, 0.75, 36.9], [0.74, 2.25, 34.97], [3.72, 2.25, 34.97], [5.21, 3.74, 34.89], [5.21, 0.75, 32.88], [0.73, 2.25, 32.85], [3.72, 2.24, 32.83], [5.2, 3.74, 30.81], [0.76, 2.28, 30.7], [3.69, 2.27, 30.69], [5.26, 0.73, 28.77], [0.73, 2.25, 28.66], [3.72, 2.25, 28.58], [2.45, 0.82, 42.49], [2.06, 3.68, 42.85], [2.32, 3.77, 40.94], [3.77, 5.21, 40.93], [0.81, 5.3, 40.94], [2.18, 3.72, 39.01], [2.28, 0.77, 38.76], [3.71, 5.23, 37.09], [0.73, 5.23, 37.09], [2.22, 3.74, 36.9], [3.71, 5.24, 34.97], [0.73, 5.23, 34.97], [2.23, 0.75, 34.89], [2.22, 3.74, 32.81], [3.7, 5.24, 32.85], [0.72, 5.23, 32.85], [2.23, 0.75, 30.81], [3.68, 5.21, 30.7], [0.75, 5.21, 30.72], [2.18, 3.77, 28.77], [3.71, 5.24, 28.65], [0.71, 5.23, 28.63]], "relaxed_positions_A": [[0.97, 1.98, 7.62], [5.23, 0.83, 7.75], [3.63, 5.46, 7.55], [2.15, 0.55, 8.04], [5.08, 4.14, 7.85], [0.8, 5.2, 7.98], [3.64, 2.21, 8.06], [2.08, 3.59, 7.84], [0.75, 2.28, 9.87], [2.33, 0.77, 9.92], [5.16, 3.73, 9.92], [0.45, 5.23, 10.0], [3.95, 2.31, 9.96], [5.18, 0.87, 10.04], [3.83, 5.28, 10.17], [2.32, 3.64, 10.09], [3.62, 2.33, 11.95], [2.15, 0.76, 11.99], [0.79, 5.15, 12.0], [2.03, 3.72, 12.05], [5.47, 0.77, 12.05], [0.8, 2.31, 12.12], [3.64, 5.14, 12.15], [5.2, 3.74, 12.16], [3.72, 2.26, 14.01], [2.32, 3.82, 14.02], [5.16, 0.69, 14.06], [0.75, 1.99, 14.11], [3.72, 5.43, 14.11], [2.31, 0.7, 14.16], [0.73, 5.32, 14.19], [5.14, 3.84, 14.2], [3.8, 5.13, 16.07], [2.24, 3.65, 16.08], [0.67, 2.3, 16.12], [5.22, 3.53, 16.16], [2.23, 1.01, 16.17], [3.79, 2.3, 16.22], [0.64, 5.15, 16.26], [5.23, 0.73, 16.27], [3.73, 5.22, 18.13], [5.3, 3.83, 18.13], [2.18, 0.68, 18.17], [3.47, 2.25, 18.22], [0.94, 5.23, 18.23], [2.18, 3.81, 18.28], [0.83, 2.24, 18.31], [5.33, 0.67, 18.32], [0.63, 5.31, 20.19], [5.13, 3.74, 20.2], [3.78, 2.17, 20.23], [5.02, 0.75, 20.28], [2.48, 3.73, 20.29], [3.77, 5.29, 20.34], [0.66, 2.15, 20.38], [2.22, 0.76, 20.38], [0.72, 5.24, 22.24], [5.31, 0.83, 22.25], [2.16, 3.68, 22.3], [3.72, 4.99, 22.35], [0.74, 2.44, 22.35], [5.29, 3.67, 22.39], [3.72, 2.32, 22.41], [2.16, 0.86, 22.44], [0.82, 2.14, 24.31], [5.21, 0.66, 24.31], [3.63, 5.29, 24.35], [2.21, 0.54, 24.42], [5.19, 3.98, 24.4], [0.78, 5.28, 24.46], [3.66, 2.17, 24.52], [2.21, 3.73, 24.44], [0.77, 2.26, 26.48], [2.32, 0.86, 26.34], [5.14, 3.67, 26.36], [0.54, 5.11, 26.51], [3.84, 2.34, 26.45], [5.12, 0.83, 26.61], [3.72, 5.24, 26.56], [2.32, 3.64, 26.61], [5.42, 3.8, 42.45], [5.06, 0.68, 42.81], [5.31, 0.77, 40.9], [0.79, 2.22, 40.89], [3.81, 2.31, 40.9], [5.17, 0.73, 38.97], [5.26, 3.75, 38.72], [0.73, 2.24, 37.05], [3.72, 2.24, 37.05], [5.22, 0.75, 36.86], [0.74, 2.24, 34.93], [3.72, 2.24, 34.93], [5.21, 3.73, 34.85], [5.21, 0.75, 32.83], [0.73, 2.24, 32.83], [3.72, 2.24, 32.81], [5.2, 3.73, 30.81], [0.73, 2.24, 30.69], [3.72, 2.24, 30.68], [5.26, 0.72, 28.76], [0.73, 2.24, 28.65], [3.73, 2.25, 28.58], [2.45, 0.82, 42.45], [2.06, 3.67, 42.81], [2.32, 3.76, 40.9], [3.77, 5.2, 40.89], [0.81, 5.29, 40.9], [2.18, 3.72, 38.97], [2.28, 0.76, 38.72], [3.71, 5.23, 37.05], [0.73, 5.23, 37.05], [2.22, 3.73, 36.86], [3.71, 5.23, 34.93], [0.73, 5.23, 34.93], [2.23, 0.75, 34.85], [2.22, 3.73, 32.84], [3.71, 5.23, 32.83], [0.72, 5.23, 32.83], [2.24, 0.75, 30.81], [3.71, 5.23, 30.69], [0.72, 5.23, 30.71], [2.18, 3.77, 28.76], [3.71, 5.23, 28.65], [0.72, 5.22, 28.63]], "largest_force_eV_per_A": 0.051}, "run_times": ["structure search with the learned potential PET-MAD and D3 (124 atoms): 280 s on 16 vCPUs (AMD EPYC).", "r²SCAN+rVV10 potentials and edges of a bulk crystal in our DFT code (32 atoms): 25 s on 16 vCPUs (AMD EPYC).", "HSE06 band edges of a bulk crystal in our DFT code (32 atoms): 13 s on 60 vCPUs (AMD EPYC).", "r²SCAN+rVV10 relaxation of a slab in our DFT code, 7 runs (44 to 124 atoms): 60 to 607 s each on 16 vCPUs (AMD EPYC, Intel Xeon).", "r²SCAN+rVV10 single point of a slab in our DFT code, 7 runs (44 to 124 atoms): 48 to 301 s each on 16 vCPUs (Intel Xeon)."]}